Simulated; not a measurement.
{"formula": "Zr5Mn4Zn", "space_group": "P4/mmm", "property": "magnetic ground state among collinear orders", "method": {"name": "r²SCAN", "program": "dft", "known_error": "On metals of V to Ni other than oxides and halides in our tests, it told rightly whether a magnet has a net moment or is an antiferromagnet in 82 of 96, made strong magnets' net moments 14% too large on average, and gave moments to 13 of 22 that have no magnetic order. Its competing phases and elements may have used any of our builds. Put on one zero, their energies agreed within 0.13 meV per atom in nine of ten, but about one magnetic run in fifty ended in another state."}, "notes": ["The moments are spins alone, and a site's is that within a sphere whose radius is about 0.4 of its atom's shortest bond.", "A label such as Zr1 counts that element's sites, in the structure's order.", "Plain r²SCAN's moments in the antiferromagnetic metals that we tested were about right where the measured ones are large, but 1 to 2 μB too high where those are about 2 μB or less. Plain r²SCAN also gives moments, small or large, to many metals that have no magnetic order.", "r²SCAN's large moments on Mn made several metals' volumes over 5% too large in our tests."], "caution": "Some of these results are doubtful; see the notes after them.", "structure": {"cell": {"a": 3.092, "c": 19.729}, "sites": [["Zr", "1a", 0, 0, 0], ["Zr", "2g", 0, 0, 0.1992], ["Zr", "2g", 0, 0, 0.4008], ["Mn", "2h", 0.5, 0.5, 0.1013], ["Mn", "2h", 0.5, 0.5, 0.3008], ["Zn", "1d", 0.5, 0.5, 0.5]], "relaxed_in": "r²SCAN", "starting_structure": "a guess, made by putting other elements into a known structure and scaling its cell"}, "values": {"magnetic_order": "antiferromagnetic", "kind_of_order_is_decided_in_this_method": false, "net_moment_μB_per_formula_unit": 0.0, "site_moments_μB": {"Zr1": [0.72, -0.72], "Zr2": [0.04, -0.04], "Zr3": [0.53, -0.53], "Mn1": [3.62, -3.62], "Mn2": [3.7, -3.7]}, "list_of_orders": [{"order": "the ground state's order (spins opposed in none of the Mn1–Mn1 pairs at 3.09 Å, all of the Mn1–Mn2 pairs at 3.94 Å, none of the Mn1–Mn1 pairs at 4.00 Å and all of the Mn2–Mn2 pairs at 7.86 Å)", "energy_meV_per_magnetic_atom": -8.9}, {"order": "spins opposed in none of the Mn1–Mn1 pairs at 3.09 Å, all of the Mn1–Mn2 pairs at 3.94 Å, none of the Mn1–Mn1 pairs at 4.00 Å and none of the Mn2–Mn2 pairs at 7.86 Å", "energy_meV_per_magnetic_atom": -1.3}, {"order": "parallel spins on Mn1 and Mn2 with Zr1 and Zr2 opposed", "energy_meV_per_magnetic_atom": 0}, {"order": "spins opposed in all of the Mn1–Mn1 pairs at 3.09 Å, all of the Mn1–Mn2 pairs at 3.94 Å, all of the Mn1–Mn1 pairs at 4.00 Å and all of the Mn2–Mn2 pairs at 7.86 Å", "energy_meV_per_magnetic_atom": 242}]}, "ground_state": {"method": "r²SCAN", "program": "dft", "energy_above_hull_meV_per_atom": 105}, "notes_on_the_results": {"notes": ["By their coarse meshes of k-points, the list's energies can be several meV off.", "The crystal's relaxation moved far from the starting structure.", "The magnetic order is undecided, since the lowest states are too close to rank with confidence. One of them has a net moment of 10.5 μB per formula unit, and the values are for another. Spins are parallel out to 3.09 Å, and opposed in all of the Mn1–Mn2 pairs at 3.94 Å and in none of the Mn1–Mn1 pairs at 4.00 Å.", "This is the lowest state found from 44 collinear starts. The list's distances and energies, per Mn, are from rougher runs with fewer k-points, on one structure close to the final one. With the two compared states relaxed and with the full k-points, this state lies 2.8 meV per Mn below the state whose large Mn spins are parallel. The list leaves out further states, from +1.2 up."]}}